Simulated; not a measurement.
{"formula": "La11Mn4Ge6", "space_group": "C2/m", "property": "altermagnetism and spin splitting", "method": {"name": "r²SCAN", "program": "dft", "known_error": "Its classing of a given order agreed with a second analysis for all 137 antiferromagnets in our tests, so it is as sure as the calculated order and structure."}, "notes": ["These values belong to the calculated collinear order, which may well not be the real one, and another order would have others.", "The remaining notes are on the crystal's structure and ground state.", "r²SCAN can give a metal moments that are too large, or that the real one lacks, and can choose the wrong order."], "values": {"is_altermagnet": false, "largest_spin_moment_within_a_sphere_μB": 3.81}, "structure": {"cell": {"a": 19.047, "b": 4.448, "c": 14.419, "beta": 106.14}, "sites": [["La", "2a", 0, 0, 0], ["La", "4i", 0.0948, 0, 0.2771], ["La", "4i", 0.1322, 0, 0.8379], ["La", "4i", 0.2226, 0, 0.6071], ["La", "4i", 0.3481, 0, 0.8976], ["La", "4i", 0.4513, 0, 0.3721], ["Mn", "4i", 0.0635, 0, 0.4755], ["Mn", "4i", 0.245, 0, 0.0449], ["Ge", "4i", 0.2624, 0, 0.2308], ["Ge", "4i", 0.3692, 0, 0.5465], ["Ge", "4i", 0.4871, 0, 0.1502]], "relaxed_in": "r²SCAN", "starting_structure": "a guess, made by putting other elements into another crystal's structure, and relaxing or resizing it with learned potentials"}, "ground_state": {"method": "r²SCAN", "program": "dft", "energy_above_hull_meV_per_atom": 35, "magnetic_order": "antiferromagnetic"}, "notes_on_the_results": {"notes": ["In the calculated order, spins are opposed in all of the Mn2–Mn2 pairs at 2.61 Å and in none of the Mn1–Mn1 pairs at 2.70 Å. An element's sites are numbered as they come in the structure. The real crystal's pattern can be another.", "It isn't an altermagnet, since a translation takes one spin's atoms to the other's, which makes the two spins' bands the same at every k-point. None of the orders that were searched is one."]}}